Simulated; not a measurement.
{"material": "P6₃/mmc GaSe(0001) on R-3m MgAl₂Se₄(0001)", "family": "junctions of semiconductors and insulators", "design": {"substrate": "MgAl2Se4", "film": "GaSe P6_3/mmc", "fit": 1}, "method": "One abrupt interface between two stoichiometric slabs in vacuum, at 0 K, with the film strained to the substrate. Indices are on the axes of each space group's standard setting. Each crystal was relaxed beforehand in r²SCAN+rVV10 in VASP. The learned potential PET-MAD ranked its faces and endings, and with D3 chose the arrangement, and but for magnetic metals and some other magnets set the film's thinning and inner displacements and each slab's far face, which DFT holds as they are. r²SCAN+rVV10 in our DFT code (PAW, 480 eV, dipole correction) relaxed up to 6 Å on each side of the interface, and the same atoms of each slab alone, for up to three pairs of endings. The values are those of the pair with the highest work of separation less the cost of its two cuts, which is the potential's less what the bare slabs gain in DFT. Band edges are those of the unstrained bulk crystals in HSE06, plus any spin–orbit shift from r²SCAN in VASP, lined up by the atoms' potentials in each slab's middle, and followed to the interface along any field there.", "check_against_measurements": {"summary": "The valence offsets were compared with published measurements on 103 pairs, whatever face was measured, and the conduction offsets on 40, many of them derived from measured gaps. They were 0.91 and 0.93 eV off (root mean square). Half of the valence offsets were within 0.38 eV, but 19 missed by over 1 eV, and the worst by 3.9 eV. Sorted afterwards, those with a face that is said to be made neutral by a partly filled plane, or with a warning of a field, did no better than predicting no change, and those with a gap of over 6 eV were about 1.2 eV off. The work and the dipole are unchecked. About a fifth of the library was added after this comparison: most of its magnets, ordered alloys and semimetals, every crystal of over 24 atoms, and those with Pr, Nd or a noble gas.", "properties": {"valence offset": {"bar": "missed, with a mean error in a change of 0.92 eV, against a bar of 0.35 and 1.76 for predicting no change", "least_change_taken_as_resolved": "0.95 eV"}, "conduction offset": {"bar": "missed, with a mean error in a change of 0.70 eV, against a bar of 0.35 and 1.42 for predicting no change", "least_change_taken_as_resolved": "0.95 eV"}}}, "known_limit": "Our DFT code often warns that a k-mesh, which is shifted off Γ, lacks the crystal's symmetry. For 107 bulk crystals with that warning, the HSE06 gaps were within 0.1 eV of VASP's. Its effect on the slabs is untested.", "warnings": ["Nothing tests how far the two crystals would react in time, or whether this interface could be grown. Other faces, endings or oxygen contents can give very different values."], "substrate": {"formula": "MgAl2Se4", "space_group": "R-3m", "lattice_lengths_A": [3.874, 3.874, 38.571], "face": "(0001)", "cells_in_the_ending": 1, "outer_planes_before_relaxing": "Se, Al at 1.1 Å", "on_the_relaxed_bare_face": "each element's outermost atom lies at a depth of 0.0 Å for Se, 1.1 Å for Al and 4.8 Å for Mg", "hse06_gap_eV": 1.96, "r2scan_rvv10_gap_without_spin_orbit_coupling_eV": 1.75, "spin_orbit_coupling_included": true, "bare_ionisation_energy_eV": 5.38, "bare_electron_affinity_eV": 3.42}, "film": {"formula": "GaSe", "space_group": "P6_3/mmc", "lattice_lengths_A": [3.757, 3.757, 16.024], "face": "(0001)", "cells_in_the_ending": 1, "outer_planes_before_relaxing": "Se, Ga at 1.2 Å", "on_the_relaxed_bare_face": "each element's outermost atom lies at a depth of 0.0 Å for Se and 1.1 Å for Ga", "note": "The lattice lengths are the unstrained crystal's, and the bare levels the strained film's.", "hse06_gap_eV": 1.79, "r2scan_rvv10_gap_without_spin_orbit_coupling_eV": 1.41, "spin_orbit_coupling_included": true, "bare_ionisation_energy_eV": 5.51, "bare_electron_affinity_eV": 3.71}, "fit": "1 cell of GaSe(0001) on 1 of MgAl₂Se₄(0001), with [1-210] along [1-210], in 13.0 Å² and 26 atoms; the film is strained by +3.1% and +3.1% in the plane and −1.5% along its normal", "values": {"valence_offset_eV": -0.1, "conduction_offset_eV": -0.27, "work_of_separation_J_per_m2": 0.24, "shortest_distance_across_A": 3.93, "interface_dipole_eV": 0.02, "alignment": "between types I and II, as the two valence edges are nearly level"}, "standard_errors": {}, "definitions": {"valence_offset_eV": "The film's valence edge less the substrate's.", "conduction_offset_eV": "The film's conduction edge less the substrate's.", "work_of_separation_J_per_m2": "The energy to part the interface into two relaxed slabs, with the film still strained.", "shortest_distance_across_A": "The shortest distance between an atom of the substrate and one of the film.", "interface_dipole_eV": "How far joining raises the film's levels against the substrate's, from where a common vacuum level puts them."}, "search": ["the learned potential PET-MAD, with D3's dispersion, relaxed 32 placings, and has a work of separation of 0.27 J/m² for this one", "MgAl₂Se₄ ends, before relaxing and in one cell of its face, in Se, Al at 1.1 Å", "GaSe ends, before relaxing and in one cell of its face, in Se, Ga at 1.2 Å"], "other_endings": [], "bonding": "shortest distance across 3.93 Å (Se–Se, the film's atom first); contacts within 1.17 times their covalent radii and 0.7 Å of both atoms' shortest: none", "structure": {"cell_A": [[3.874, 0.0, 0.0], [-1.937, 3.355, 0.0], [0.0, 0.0, 60.48]], "symbols": "Se Al Se Mg Se Al Se Se Al Se Mg Se Al Se Se Ga Ga Se Se Ga Ga Se Se Ga Ga Se", "substrate_atoms": 14, "positions_from_the_learned_potential_A": [[1.94, 1.1, 7.19], [0.0, 2.22, 8.25], [0.0, 2.24, 10.54], [1.94, 1.12, 11.97], [1.94, 3.36, 13.4], [-0.0, 0.0, 15.69], [1.94, 1.12, 16.74], [1.94, 3.36, 20.06], [1.94, 1.12, 21.11], [1.94, 1.12, 23.4], [0.0, 0.0, 24.83], [0.0, 2.23, 26.26], [0.01, 2.23, 28.54], [-1.93, 3.35, 29.59], [0.01, 2.21, 53.29], [1.95, 3.33, 52.17], [-1.92, 3.33, 49.73], [0.02, 2.21, 48.62], [-1.92, 3.33, 45.39], [0.02, 2.21, 44.28], [0.02, 2.21, 41.84], [1.95, 3.33, 40.73], [0.02, 2.21, 37.5], [1.95, 3.33, 36.39], [-1.92, 3.33, 33.94], [0.02, 2.21, 32.84]], "relaxed_positions_A": [[1.94, 1.1, 7.19], [0.0, 2.22, 8.25], [0.0, 2.24, 10.54], [1.94, 1.12, 11.97], [1.94, 3.36, 13.4], [0.0, 0.0, 15.69], [1.94, 1.12, 16.74], [1.94, 3.36, 20.06], [1.94, 1.12, 21.11], [1.94, 1.12, 23.4], [0.0, 0.0, 24.83], [0.0, 2.23, 26.26], [0.01, 2.23, 28.54], [-1.93, 3.35, 29.59], [0.01, 2.21, 53.29], [1.95, 3.33, 52.17], [-1.92, 3.33, 49.73], [0.02, 2.21, 48.62], [-1.92, 3.33, 45.39], [0.02, 2.21, 44.28], [0.02, 2.21, 41.84], [1.95, 3.33, 40.73], [0.02, 2.21, 37.5], [1.95, 3.33, 36.39], [-1.92, 3.33, 33.94], [0.02, 2.21, 32.84]], "largest_force_eV_per_A": 0.069}, "run_times": ["structure search with the learned potential PET-MAD and D3 (26 atoms): 101 s on 16 vCPUs (AMD EPYC).", "r²SCAN+rVV10 potentials and edges of a bulk crystal in our DFT code, 2 runs (7 to 8 atoms): 7 to 10 s each on 16 vCPUs (AMD EPYC, Intel Xeon).", "HSE06 band edges of a bulk crystal in our DFT code, 2 runs (7 to 8 atoms): 7 to 10 s each on 16 vCPUs (AMD EPYC).", "r²SCAN+rVV10 relaxation of a slab in our DFT code, 3 runs (12 to 26 atoms): 23 to 29 s each on 16 vCPUs (AMD EPYC, Intel Xeon).", "r²SCAN+rVV10 single point of a slab in our DFT code, 3 runs (12 to 26 atoms): 12 to 57 s each on 16 vCPUs (Intel Xeon)."]}